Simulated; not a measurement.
{"series": "The size of Os on a site of Al in crystals with a gap, at the charge -1", "what_changes": "the host", "about": "These values are gathered from the members' own records, and the series may have further members that aren't given here. A pair of members is compared in the methods that have both. The methods disagree on it if two put it in opposite orders, each by more than any stated margin, and it's otherwise too close to tell if one is within that margin. Signs are counted likewise. A percentage is null where the mean size is within the margin. Agreement between methods doesn't show that they're right.", "quantities": [{"quantity": "the relaxation volume with the Fermi level tied to the valence band's edge, in Å³", "methods_and_checks": ["Plane-wave PAW DFT, from supercells' stresses, with each method on its own lattice. Against measurements, and as a share of their mean size, HSE06 missed the volumes of 12 dopants in Si, Ge, GaAs and diamond by 20% on average, the pressure shifts of 16 levels in Si, Ge, GaAs and InP by 19%, and the traceless dipoles of 6 defects in Si and diamond by 26%, with every clear sign right. Most of those levels' shifts are largely the band's own. No other host was checked, and so no oxide or nitride."], "members": [{"member": "wurtzite AlN", "HSE06": 6.1, "DD-r²SCAN": 6.5, "r²SCAN": 6.3}, {"member": "α-Al2O3", "HSE06": 8.9, "DD-r²SCAN": 9.1, "r²SCAN": 9.1}], "agreement": {"margin": 0.7, "all methods": {"on_each_member's_sign": {"agree": 2, "disagree": 0}, "on_each_pair's_order": {"agree": 1, "disagree": 0}}, "DD-r²SCAN against HSE06": {"on_each_member's_sign": {"agree": 2, "disagree": 0}, "on_each_pair's_order": {"agree": 1, "disagree": 0}, "mean_difference": 0.3, "mean_absolute_difference_as_percent_of_the_mean_size": 4.0, "mean_absolute_difference_in_changes_between_members_as_percent_of_their_mean_size": 7.1}, "r²SCAN against HSE06": {"on_each_member's_sign": {"agree": 2, "disagree": 0}, "on_each_pair's_order": {"agree": 1, "disagree": 0}, "mean_difference": 0.2, "mean_absolute_difference_as_percent_of_the_mean_size": 2.7, "mean_absolute_difference_in_changes_between_members_as_percent_of_their_mean_size": 0.0}}}]}